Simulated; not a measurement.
{"series": "Light impurities in Ta₅N₆, at N vacancies", "what_changes": "the guest", "about": "These values are gathered from the members' own records, and the series may have further members that aren't given here. A pair of members is compared in the methods that have both. The methods disagree on it if two put it in opposite orders, each by more than any stated margin, and it's otherwise too close to tell if one is within that margin. Signs are counted likewise. A percentage is null where the mean size is within the margin. Agreement between methods doesn't show that they're right.", "quantities": [{"quantity": "the static solution energy from the guest's element, with the removed atom going to its own pure element, in eV", "methods_and_checks": ["Calculated in VASP, in an ideal crystal, at r²SCAN's structures, which began from learned potentials' searches. The other methods are single points. We found no sound measurement for this sort of guest and host, so these values are unchecked."], "members": [{"member": "H", "note": "The guest's element is taken as H₂ gas. Its own record lists a doubt.", "r²SCAN": 2.01, "r²SCAN+rVV10": 2.14, "PBEsol": 2.23, "RPBE": 1.67}, {"member": "C", "note": "The guest's element is taken as diamond, which is not its standard state. Its own record lists a doubt.", "r²SCAN": 1.02, "r²SCAN+rVV10": 1.16, "PBEsol": 1.32, "RPBE": 0.55}, {"member": "O", "note": "The guest's element is taken as O₂ gas. Its own record lists a doubt.", "r²SCAN": -1.27, "r²SCAN+rVV10": -1.23, "PBEsol": -1.0, "RPBE": -1.13}, {"member": "F", "note": "The guest's element is taken as F₂ gas. Its own record lists a doubt.", "r²SCAN": -0.47, "r²SCAN+rVV10": -0.43, "PBEsol": 0.0, "RPBE": -0.31}, {"member": "Cl", "note": "The guest's element is taken as Cl₂ gas. This crystal has empty places, and in the lowest interstitial at least one of its atoms has left its own site, which may take a high barrier. By the quicker settings, the guest in the undisturbed crystal lies about 0.1 eV higher, and would have a higher solution energy, a stronger binding to vacancies and perhaps a lower barrier, by up to that much. Its own record lists a doubt.", "r²SCAN": 3.36, "r²SCAN+rVV10": 3.27, "PBEsol": 3.29, "RPBE": 3.32}], "agreement": {"margin": 0.03, "all methods": {"on_each_member's_sign": {"agree": 4, "disagree": 0, "too_close_to_tell": 1}, "on_each_pair's_order": {"agree": 10, "disagree": 0}}, "r²SCAN+rVV10 against r²SCAN": {"on_each_member's_sign": {"agree": 5, "disagree": 0}, "on_each_pair's_order": {"agree": 10, "disagree": 0}, "mean_difference": 0.052, "mean_absolute_difference_as_percent_of_the_mean_size": 5.4, "mean_absolute_difference_in_changes_between_members_as_percent_of_their_mean_size": 4.7}, "PBEsol against r²SCAN": {"on_each_member's_sign": {"agree": 4, "disagree": 0, "too_close_to_tell": 1}, "on_each_pair's_order": {"agree": 10, "disagree": 0}, "mean_difference": 0.238, "mean_absolute_difference_as_percent_of_the_mean_size": 16.4, "mean_absolute_difference_in_changes_between_members_as_percent_of_their_mean_size": 9.9}, "RPBE against r²SCAN": {"on_each_member's_sign": {"agree": 5, "disagree": 0}, "on_each_pair's_order": {"agree": 10, "disagree": 0}, "mean_difference": -0.11, "mean_absolute_difference_as_percent_of_the_mean_size": 14.1, "mean_absolute_difference_in_changes_between_members_as_percent_of_their_mean_size": 14.8}}}, {"quantity": "the static binding energy of an interstitial guest to the vacancy, positive where they attract, in eV", "methods_and_checks": ["Calculated in VASP, in an ideal crystal, at r²SCAN's structures, which began from learned potentials' searches. The other methods are single points. We found no sound measurement for this sort of guest and host, so these values are unchecked."], "members": [{"member": "H", "note": "Its own record lists a doubt.", "r²SCAN": 1.12, "r²SCAN+rVV10": 1.13, "PBEsol": 1.28, "RPBE": 1.16}, {"member": "C", "note": "Its own record lists a doubt.", "r²SCAN": 5.3, "r²SCAN+rVV10": 5.35, "PBEsol": 5.44, "RPBE": 5.07}, {"member": "O", "note": "Its own record lists a doubt.", "r²SCAN": 4.47, "r²SCAN+rVV10": 4.52, "PBEsol": 4.74, "RPBE": 4.26}, {"member": "F", "note": "Its own record lists a doubt.", "r²SCAN": 2.67, "r²SCAN+rVV10": 2.71, "PBEsol": 3.02, "RPBE": 2.69}, {"member": "Cl", "note": "This crystal has empty places, and in the lowest interstitial at least one of its atoms has left its own site, which may take a high barrier. By the quicker settings, the guest in the undisturbed crystal lies about 0.1 eV higher, and would have a higher solution energy, a stronger binding to vacancies and perhaps a lower barrier, by up to that much. Its own record lists a doubt.", "r²SCAN": 4.27, "r²SCAN+rVV10": 4.36, "PBEsol": 4.76, "RPBE": 4.16}], "agreement": {"margin": 0.03, "all methods": {"on_each_member's_sign": {"agree": 5, "disagree": 0}, "on_each_pair's_order": {"agree": 9, "disagree": 0, "too_close_to_tell": 1}}, "r²SCAN+rVV10 against r²SCAN": {"on_each_member's_sign": {"agree": 5, "disagree": 0}, "on_each_pair's_order": {"agree": 10, "disagree": 0}, "mean_difference": 0.048, "mean_absolute_difference_as_percent_of_the_mean_size": 1.3, "mean_absolute_difference_in_changes_between_members_as_percent_of_their_mean_size": 1.7}, "PBEsol against r²SCAN": {"on_each_member's_sign": {"agree": 5, "disagree": 0}, "on_each_pair's_order": {"agree": 9, "disagree": 0, "too_close_to_tell": 1}, "mean_difference": 0.282, "mean_absolute_difference_as_percent_of_the_mean_size": 7.9, "mean_absolute_difference_in_changes_between_members_as_percent_of_their_mean_size": 8.8}, "RPBE against r²SCAN": {"on_each_member's_sign": {"agree": 5, "disagree": 0}, "on_each_pair's_order": {"agree": 10, "disagree": 0}, "mean_difference": -0.098, "mean_absolute_difference_as_percent_of_the_mean_size": 3.4, "mean_absolute_difference_in_changes_between_members_as_percent_of_their_mean_size": 7.6}}}]}